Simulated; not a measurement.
{"reaction": "MoCp2Cl2 + CH3 → MoCp2Cl + CH3Cl", "what": "Abstraction in the gas: CH3 takes Cl from Mo.", "abbreviations": {"Cp": "cyclopentadienyl, C5H5"}, "about": "One reaction of two uncharged molecules in the gas. The first is a precursor for atomic layer or chemical vapour deposition, a fragment of one or the product of its earlier exchanges, and the other a co-reactant, etchant, by-product or radical that it may meet. Such reactions run where doses overlap, and are only analogues of those on a surface. The reaction was listed by rule, so the same pair may react faster in another way, and its molecules may never have been made. Each is taken as a monomer, though some, such as BH3 and many of Al's, dimerise. Formulas show which atoms are joined, and no multiple bonds.", "method": {"program": "PySCF 2.15.1, in Gaussian basis sets with density fitting. Elements beyond Kr have scalar-relativistic core potentials, and lighter ones no relativity.", "search": "The learned potential OrbMol-v2 searched each molecule's shapes, conformers and spins. It sought the path from random guesses with the bonds half made, and by drawing the free molecules together, and followed each saddle down on both sides. Isomers of one complex are taken to interconvert freely.", "structures": "The lowest few forms of each molecule and the lowest path's saddles were relaxed in ωB97X-D3(BJ), in def2-TZVP with def2-SVP on C and H. So were that path's intermediates, and the reactants' complex and the deepest one where the potential binds them by over 34 kJ/mol, in one whole spin. That functional also gave the harmonic vibrations (by finite differences), the dipoles, the Mayer bond orders and the Hirshfeld charges, whose free atoms are spherical, spin-restricted Hartree–Fock ones.", "energies": "Single points on those structures in def2-TZVPD, with no counterpoise correction. ωB97M-V is the main method, and each molecule has the spin that is lowest in it. Open shells are unrestricted, and so is a singlet saddle, pair's complex or molecule with a partly filled d shell, where ωB97X-D3(BJ) finds that lower. Those states were tested for stability only in that functional, from which the others start. The d⁰ molecules of Cr, Ru and Os were tested too, unless a doubt says otherwise, but are taken as open shells only where all four functionals prefer that by 8 kJ/mol or more, since exact exchange favours it. Other singlet molecules are restricted and untested. r²SCAN has no exact exchange, and usually puts barriers too low. Spin–orbit coupling is left out, but for the levels of free O, OH and halogen atoms, which are from separate first-order PBE0 runs in our DFT code.", "thermal_terms": "Ideal gases at 1 bar, of rigid rotors with unscaled harmonic vibrations, each in one conformer. The entropy of modes under about 100 cm⁻¹ is damped by Grimme's formula. All the methods share these terms.", "rates": "Transition-state theory from the free reactants over each saddle, with Eckart's tunnelling. That is in series with their meeting, as hard spheres 5 Å across, and with the products' parting, by detailed balance with such a meeting (or for a single product, with its falling apart at kT/h). They're forward rates, in the limit of high pressure, with any complex in a steady state. An error of 10 kJ/mol changes one eightfold at 300 °C. The shared entropies' error can be tenfold too, and isn't in the spread."}, "known_errors": ["Against measurements on small molecules, ωB97M-V missed three of our five marks. Its reaction enthalpies are off by 7 kJ/mol on average (8%) in 27 cases with no transition metal, which passed, and by 20 (24%) in 14 with one, which missed. Its 16 rates of abstraction are off threefold on average, which passed. Its 12 other rates are off twentyfold, and their changes between like cases by 106%, which missed. The worst are its only two of transition metals: Ti(NMe2)4 with NH3 is ten million times too slow, for no known reason, and Fe(CO)4 with H2, which changes spin, 20,000 times too fast. Its 20 activation energies are off by 7 kJ/mol (42%), which missed. In that order CCSD(T), which lacks that Ti case, is off by 6%, 16%, elevenfold, eightfold and 21%. Four more cases have no calculated rate. Nearly all the rates are of silanes and germanes, and none is of Mo, W, Ru, Rh or Ir, nor of an exchange between centres, a silylation, an addition to an oxo or a transfer of O.", "In 47 random cases with a rate, most of them small, a separate search from other random starts gave one over ten times higher in 1 (2%), by 300,000 times, and over ten times lower in 2.", "DFT refines only the potential's lowest saddle for a stage, unless that fails. "], "molecules": {"MoCp2Cl2": {"spin": "singlet", "reacting_bonds": ["Mo–Cl 2.44 Å, order 0.91"], "charges_e": ["Mo +0.50"], "dipole_D": 7.45, "symmetry_number": 1}, "CH3": {"spin": "doublet", "dipole_D": 0.0, "symmetry_number": 6}, "MoCp2Cl": {"spin": "doublet", "charges_e": ["Mo +0.41"], "dipole_D": 4.37, "symmetry_number": 2}, "CH3Cl": {"spin": "singlet", "reacting_bonds": ["C–Cl 1.77 Å, order 0.97"], "charges_e": ["C -0.08"], "dipole_D": 1.95, "symmetry_number": 3}}, "reaction_enthalpy_at_298_K_kJ_mol": {"ωB97M-V": -74.0, "PW6B95-D3(BJ)": -66.6, "PBE0-D3(BJ)": -67.6, "r²SCAN-D4": -44.5, "range": "29.5 kJ/mol, 47% of their mean size", "signs": "agree"}, "of_which_zero_point_kJ_mol": 13.7, "ωB97M-V_reaction_free_energy_at_1_bar_kJ_mol": {"100 °C": -75.6, "200 °C": -75.5, "300 °C": -75.1, "400 °C": -74.6}, "paths": [{"whole_spin": "doublet", "tries": 224, "path": "The lowest found. A lower one may exist.", "stages": [{"saddle_between": "the reactants' complex and the products' complex, by descents on the potential, whose saddle is like this one", "imaginary_mode_cm-1": "548i", "enthalpy_over_the_free_reactants_at_298_K_kJ_mol": {"ωB97M-V": 50.4, "PW6B95-D3(BJ)": 32.0, "PBE0-D3(BJ)": 30.1, "r²SCAN-D4": 26.6, "range": "23.8 kJ/mol, 68% of their mean size", "signs": "agree"}, "of_which_zero_point_kJ_mol": 8.8, "entropy_at_298_K_J_mol_K": -136.1, "parting": ["Mo–Cl 2.59 Å, order 0.66"], "forming": ["C–Cl 2.26 Å, order 0.38"], "charge_on_the_first_reactants_atoms_e": -0.01, "spin_on_them": 0.39, "structure_Å": "Mo 0.00 0.00 0.00; C -1.62 -1.32 1.03; H -1.99 -1.06 2.02; C -2.19 -0.89 -0.19; H -3.05 -0.23 -0.29; C -1.37 -1.34 -1.26; H -1.56 -1.18 -2.32; C -0.31 -2.11 -0.68; H 0.42 -2.69 -1.23; C -0.44 -2.07 0.75; H 0.19 -2.58 1.48; C 1.94 1.25 0.34; H 2.06 1.85 1.24; C 2.23 -0.14 0.21; H 2.72 -0.76 0.96; C 1.86 -0.51 -1.12; H 2.05 -1.47 -1.59; C 1.30 0.63 -1.78; H 0.92 0.68 -2.80; C 1.38 1.71 -0.87; H 0.98 2.71 -1.04; Cl 0.02 0.64 2.51; Cl -1.45 1.96 -0.10; C -0.04 1.36 4.65; H -0.69 2.23 4.56; H 1.01 1.56 4.85; H -0.46 0.49 5.16"}]}], "rates": {"°C": [100, 200, 300, 400], "log10_rate_constant_cm3_per_molecule_and_s": {"ωB97M-V": [-20.6, -19.1, -18.1, -17.4], "PW6B95-D3(BJ)": [-18.0, -17.1, -16.4, -16.0], "PBE0-D3(BJ)": [-17.8, -16.9, -16.3, -15.8], "r²SCAN-D4": [-17.3, -16.5, -15.9, -15.6], "range": [3.3, 2.6, 2.2, 1.8]}, "ωB97M-V_log10_chance_per_collision": [-11.4, -9.9, -9.0, -8.3], "ωB97M-V_limited_at_300_°C_by": "a saddle", "ωB97M-V_tunnelling_factor_at_the_highest_saddle": [1.2, 1.1, 1.1, 1.1]}, "run_times": ["search over shapes, conformers and spins, with the learned potential OrbMol-v2, 4 runs (4 to 23 atoms): 13 to 329 s each on 4 vCPUs (AMD EPYC).", "ωB97X-D3(BJ) relaxations and vibrations, and single points in four functionals, in PySCF (23 atoms): 3,498 s on 16 vCPUs (Intel Xeon).", "ωB97X-D3(BJ) relaxations and vibrations, and single points in four functionals, in PySCF, 2 runs (4 to 5 atoms): 17 to 38 s each on 4 vCPUs (AMD EPYC).", "ωB97X-D3(BJ) relaxations and vibrations, and single points in four functionals, in PySCF (22 atoms): 5,822 s on 8 vCPUs (Intel Xeon).", "search for a reaction's path, with the learned potential OrbMol-v2, 2 runs (27 atoms): 1,507 to 1,559 s each on 16 vCPUs (AMD EPYC).", "ωB97X-D3(BJ) saddle search and vibrations, and single points in four functionals, in PySCF (27 atoms): 6,087 s on 16 vCPUs (AMD EPYC)."]}